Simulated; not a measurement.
{"formula": "Sc2SbSe", "space_group": "Pnma", "property": "plasma frequency and Fermi velocity", "method": {"name": "r²SCAN", "program": "The DFT code and BoltzTraP2 26.3.1", "known_error": "In our tests on 28 metals, its plasma frequencies missed the measured ones by 13% in the median and were mostly too high, most of all in the magnets Fe and FeSn, at 1.7 and 2.6 times the measured."}, "notes": ["BoltzTraP2 interpolated the bands from 114 irreducible k-points. The sums over the Fermi surface are at 300 K, without spin–orbit coupling. The plasma frequency is Drude's, unscreened. All electrons are taken to have one mean free path λ, which isn't calculated. Correlations that make electrons heavier are left out."], "caution": "The crystal's structure or ground state is in some doubt; see the notes after the results.", "values": {"plasma_frequency_eV": 2.06, "rms_fermi_velocity_1e5_m_per_s": 2.96, "resistivity_times_mean_free_path_1e-16_ohm_m2": 35.8, "lowest_plasma_frequency_eV": 1.51, "highest_plasma_frequency_eV": 2.36, "resistivity_times_mean_free_path_along_best_axis_1e-16_ohm_m2": 26.4, "resistivity_times_mean_free_path_along_worst_axis_1e-16_ohm_m2": 66.3}, "structure": {"cell": {"a": 6.841, "b": 4.03, "c": 13.578}, "sites": [["Sc", "4c", 0.1589, 0.25, 0.2434], ["Sc", "4c", 0.2594, 0.25, 0.5012], ["Sb", "4c", 0.0929, 0.25, 0.8557], ["Se", "4c", 0.4167, 0.25, 0.101]], "relaxed_in": "r²SCAN", "starting_structure": "a guess, made by putting other elements into another crystal's structure, and relaxing or resizing it with learned potentials"}, "ground_state": {"method": "r²SCAN", "program": "dft", "energy_above_hull_meV_per_atom": 0, "magnetic_order": "none"}, "notes_on_the_results": {"notes": ["The plasma frequency is 2.36 eV along b, 2.20 along a and 1.51 along c, with a root mean square of 2.06. On their own k-mesh, these sums have 0.43 states per eV and atom at the Fermi level.", "The resistivity times λ is 26.4 × 10⁻¹⁶ Ω m² along b, 32.4 along a and 66.3 along c, with a harmonic mean of 35.8.", "The remaining notes are on the crystal's structure and ground state.", "Learned potentials relaxed some other structures of this formula and put them higher, and DFT didn't calculate them, so one may still be lower."]}, "run_times": {"this_property": ["r²SCAN single point with band energies, 3 runs (16 atoms, 112 k-points): from 12 s (bands at 50 k-points) to 32 s (bands at 320 k-points) on 16 vCPUs (AMD EPYC), summing to 66 s.", "BoltzTraP2, band interpolation and Boltzmann transport, 2 runs (16 atoms, 7 bands): 2 s (50 irreducible k-points) and 2 s (114 irreducible k-points) on 4 vCPUs (AMD EPYC).", "Together these used 18 vCPU-minutes."]}}